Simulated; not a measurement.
{"formula": "CaLa2Sn5", "space_group": "Cmcm", "property": "Bader charges", "method": {"name": "r²SCAN, with Bader's analysis of the density", "program": "our DFT code", "known_error": "In our tests on over 100 crystals, our DFT code's and VASP's mean charges of an element differed by 0.01 e in the median, and by about 0.3 e at most, in perchlorates, where our DFT code's match a calculation with all the electrons."}, "notes": ["Sites are numbered by element in the order of the structure's list, and are given only where an element's atoms differ by 0.05 e or more.", "A Bader charge is not an oxidation state: in a salt it's usually smaller, and in an alloy it also counts how the atoms share the space.", "Our own script averages the atoms' charges, and gives any maximum of the density on a bond between two like atoms of a non-metal or metalloid to those atoms.", "Electrons between the atoms, as in an electride, count as an atom's unless the density has a maximum there.", "The values leave out spin–orbit coupling."], "structure": {"cell": {"a": 10.365, "b": 8.498, "c": 10.437}, "sites": [["Ca", "4c", 0, 0.1348, 0.25], ["La", "8e", 0.2962, 0, 0], ["Sn", "4c", 0, 0.5283, 0.25], ["Sn", "8f", 0, 0.1852, 0.5453], ["Sn", "8g", 0.2071, 0.7836, 0.25]], "relaxed_in": "r²SCAN", "starting_structure": "a guess, made by putting other elements into another crystal's structure, and relaxing or resizing it with learned potentials"}, "values": {"mean_charges_e": {"Ca": 1.34, "La": 1.34, "Sn": -0.8}, "charges_of_unlike_sites_e": {"Sn1": -0.71, "Sn2": -0.81, "Sn3": -0.85}, "mean_basin_volumes_Å3": {"Ca": 15.2, "La": 24.9, "Sn": 33.0}}, "ground_state": {"method": "r²SCAN", "program": "our DFT code", "energy_above_hull_meV_per_atom": 5, "magnetic_order": "none"}, "run_times": {"this_property": ["Our DFT code, r²SCAN single point with Bader charges (16 atoms, 192 k-points): 19 s on 16 vCPUs (AMD EPYC)."]}}